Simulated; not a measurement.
{"reaction": "Al(CH3CH(CH3)O)(CH3)2 + SiH(OSiH3)3 → Al(Si(OSiH3)3)(CH3)2 + CH3CH(CH3)OH", "site": "SiH(OSiH3)3 stands for a hydride. The surface is silica.", "what": "Exchange. It breaks Al–O and H–Si, and makes Al–Si and H–O.", "abbreviations": {"CH3CH(CH3)O": "isopropoxide"}, "about": "In area-selective deposition, unwanted growth often starts at a few sites or flaws of the surface that should stay bare. This is one first reaction at such a site, of a precursor, a fragment of one, an inhibitor, a co-reactant or a by-product. The second reactant is a small molecule that stands for one site of a surface, and its other groups only cap the bonds that would go on into the solid. It's free in the gas, so it lacks the solid's stiffness, crowding and neighbouring sites, and a cap that bends round and binds can set a value or a trend. Each molecule is taken as a monomer, though some dimerise, as many of Al's do. The entropies and rates are those of two free molecules, so they don't give a chance of sticking to a surface. The reaction was listed by rule, so the same pair may react faster in another way, and its molecules may never have been made. A complex may be held by a cap, and needn't be the lowest. Formulas show which atoms were joined at the start, and no multiple bonds.", "method": {"program": "PySCF 2.15.1, in Gaussian basis sets with density fitting. Elements beyond Kr have scalar-relativistic core potentials, and lighter ones no relativity.", "search": "The learned potential OrbMol-v2 searched each molecule's shapes, conformers and spins. It sought the path from random guesses with the bonds half made, and by drawing the free molecules together, and followed each saddle down on both sides. Isomers of one complex are taken to interconvert freely.", "structures": "The lowest few forms of each molecule and the lowest path's saddles were relaxed in ωB97X-D3(BJ), in def2-TZVP with def2-SVP on C and H. So were that path's intermediates, and the reactants' complex and the deepest one where the potential binds them by over 34 kJ/mol, in one whole spin. That functional also gave the harmonic vibrations (by finite differences), the dipoles, the Mayer bond orders and the Hirshfeld charges, whose free atoms are spherical, spin-restricted Hartree–Fock ones.", "energies": "Single points on those structures in def2-TZVPD, with no counterpoise correction. ωB97M-V is the main method, and each molecule has the spin that is lowest in it. Open shells are unrestricted, and so is a singlet saddle, pair's complex or molecule with a partly filled d shell, where ωB97X-D3(BJ) finds that lower. Those states were tested for stability only in that functional, from which the others start. The d⁰ molecules of Cr, Ru and Os were tested too, unless a doubt says otherwise, but are taken as open shells only where all four functionals prefer that by 8 kJ/mol or more, since exact exchange favours it. Other singlet molecules are restricted and untested. r²SCAN has no exact exchange, and usually puts barriers too low. Spin–orbit coupling is left out, but for the levels of free O, OH and halogen atoms, which are from separate first-order PBE0 runs in our DFT code.", "thermal_terms": "Ideal gases at 1 bar, of rigid rotors with unscaled harmonic vibrations, each in one conformer. The entropy of modes under about 100 cm⁻¹ is damped by Grimme's formula. All the methods share these terms.", "rates": "Transition-state theory from the free reactants over each saddle, with Eckart's tunnelling. That is in series with their meeting, as hard spheres 5 Å across, and with the products' parting, by detailed balance with such a meeting (or for a single product, with its falling apart at kT/h). They're forward rates, in the limit of high pressure, with any complex in a steady state. An error of 10 kJ/mol changes one eightfold at 300 °C. The shared entropies' error can be tenfold too, and isn't in the spread."}, "known_errors": ["Against measurements on small molecules, ωB97M-V missed three of our five marks. Its reaction enthalpies are off by 7 kJ/mol on average (8%) in 27 cases with no transition metal, which passed, and by 20 (24%) in 14 with one, which missed. Its 16 rates of abstraction are off threefold on average, which passed. Its 12 other rates are off twentyfold, and their changes between like cases by 106%, which missed. The worst are its only two of transition metals: Ti(NMe2)4 with NH3 is ten million times too slow, for no known reason, and Fe(CO)4 with H2, which changes spin, 20,000 times too fast. Its 20 activation energies are off by 7 kJ/mol (42%), which missed. In that order CCSD(T), which lacks that Ti case, is off by 6%, 16%, elevenfold, eightfold and 21%. Four more cases have no calculated rate. Nearly all the rates are of silanes and germanes, and none is of Mo, W, Ru, Rh or Ir, nor of an exchange between centres, a silylation, an addition to an oxo or a transfer of O.", "In 47 random cases with a rate, most of them small, a separate search from other random starts gave one over ten times higher in 1 (2%), by 300,000 times, and over ten times lower in 2.", "DFT refines only the potential's lowest saddle for a stage, unless that fails. ", "No site's model was checked against a measurement on a surface. So a small difference between two sites may be chance."], "molecules": {"Al(CH3CH(CH3)O)(CH3)2": {"spin": "singlet", "reacting_bonds": ["Al–O 1.70 Å, order 1.14"], "charges_e": ["Al +0.61"], "dipole_D": 0.99, "symmetry_number": 1}, "SiH(OSiH3)3": {"spin": "singlet", "reacting_bonds": ["H–Si 1.47 Å, order 0.97"], "dipole_D": 0.9, "symmetry_number": 3}, "Al(Si(OSiH3)3)(CH3)2": {"spin": "singlet", "reacting_bonds": ["Al–Si 2.45 Å, order 0.83"], "charges_e": ["Al +0.43"], "dipole_D": 1.64, "symmetry_number": 1}, "CH3CH(CH3)OH": {"spin": "singlet", "reacting_bonds": ["H–O 0.96 Å, order 0.98"], "dipole_D": 1.7, "symmetry_number": 1}}, "reaction_enthalpy_at_298_K_kJ_mol": {"ωB97M-V": 160.4, "PW6B95-D3(BJ)": 149.7, "PBE0-D3(BJ)": 137.0, "r²SCAN-D4": 154.8, "range": "23.4 kJ/mol, 16% of their mean size", "signs": "agree"}, "of_which_zero_point_kJ_mol": 4.1, "reaction_entropy_at_298_K_J_mol_K": -5.9, "ωB97M-V_reaction_free_energy_at_1_bar_kJ_mol": {"100 °C": 162.2, "200 °C": 161.9, "300 °C": 161.4, "400 °C": 160.8}, "paths": [{"whole_spin": "singlet", "tries": 248, "path": "The lowest found. A lower one may exist.", "stages": [{"saddle_between": "the reactants' complex and an intermediate that of the reacting bonds has only the old Al–O and the new H–O, by descents on the potential, whose saddle is like this one", "imaginary_mode_cm-1": "464i", "enthalpy_over_the_free_reactants_at_298_K_kJ_mol": {"ωB97M-V": 67.9, "PW6B95-D3(BJ)": 66.9, "PBE0-D3(BJ)": 58.9, "r²SCAN-D4": 62.7, "range": "9.0 kJ/mol, 14% of their mean size", "signs": "agree"}, "of_which_zero_point_kJ_mol": -0.1, "entropy_at_298_K_J_mol_K": -223.3, "parting": ["Al–O 1.87 Å, order 0.67", "H–Si 1.88 Å, order 0.53"], "forming": ["Al–Si 3.10 Å, order 0.00", "H–O 1.14 Å, order 0.51"], "other_bonds_between_the_two": ["Al–O 1.88 Å, order 0.60"], "charge_on_the_first_reactants_atoms_e": 0.09, "structure_Å": "Al 0.00 0.00 0.00; C -0.70 0.54 1.75; H -1.79 0.68 1.72; H -0.49 -0.18 2.55; H -0.26 1.50 2.06; C 1.88 -0.37 -0.36; H 2.08 -0.49 -1.44; H 2.55 0.43 0.01; H 2.21 -1.30 0.13; C -2.54 -3.27 -0.77; H -3.32 -2.69 -1.29; H -1.90 -3.76 -1.52; H -3.02 -4.05 -0.16; C -1.69 -2.36 0.12; H -2.34 -1.87 0.86; C -0.58 -3.10 0.83; H 0.01 -2.43 1.48; H -0.99 -3.90 1.47; H 0.11 -3.57 0.10; O -1.10 -1.33 -0.70; Si 0.41 2.52 -1.82; H 1.10 2.07 -3.05; H 1.39 2.83 -0.76; H -0.42 3.71 -2.11; O -0.57 1.30 -1.23; Si -2.26 1.02 -1.86; H -1.88 -0.72 -1.26; O -2.04 1.69 -3.36; Si -2.52 3.01 -4.21; H -2.92 4.12 -3.32; H -1.39 3.45 -5.06; H -3.68 2.64 -5.08; O -3.08 2.19 -1.01; Si -2.91 3.35 0.13; H -1.48 3.56 0.46; H -3.64 2.96 1.36; H -3.47 4.63 -0.38"}, {"imaginary_mode_cm-1": "108i", "enthalpy_over_the_free_reactants_at_298_K_kJ_mol": {"ωB97M-V": 106.3, "PW6B95-D3(BJ)": 103.3, "PBE0-D3(BJ)": 98.3, "r²SCAN-D4": 110.8, "range": "12.5 kJ/mol, 12% of their mean size", "signs": "agree"}, "of_which_zero_point_kJ_mol": 8.4, "entropy_at_298_K_J_mol_K": -214.5, "parting": ["Al–O 2.00 Å, order 0.48", "H–Si 2.51 Å, order 0.15"], "forming": ["Al–Si 2.66 Å, order 0.34", "H–O 0.99 Å, order 0.83"], "other_bonds_between_the_two": ["Al–O 1.95 Å, order 0.47"], "charge_on_the_first_reactants_atoms_e": 0.08, "structure_Å": "Al 0.00 0.00 0.00; C 0.20 0.11 1.95; H -0.75 0.37 2.44; H 0.58 -0.80 2.43; H 0.91 0.92 2.20; C 1.41 -0.40 -1.29; H 1.86 -1.40 -1.12; H 1.02 -0.40 -2.32; H 2.22 0.34 -1.25; C -2.67 -3.39 0.43; H -3.55 -2.73 0.37; H -2.54 -3.89 -0.54; H -2.87 -4.15 1.20; C -1.42 -2.60 0.80; H -1.58 -2.07 1.75; C -0.17 -3.45 0.87; H 0.71 -2.83 1.10; H -0.27 -4.21 1.67; H 0.00 -3.97 -0.09; O -1.18 -1.59 -0.22; Si -1.22 1.86 -3.82; H -1.88 2.58 -4.93; H 0.16 2.38 -3.65; H -1.14 0.41 -4.16; O -2.10 2.09 -2.46; Si -2.05 1.40 -0.94; H -1.99 -1.06 -0.45; O -0.42 1.86 -0.42; Si 0.34 3.30 -0.07; H -0.32 3.94 1.09; H 0.28 4.18 -1.25; H 1.75 2.97 0.27; O -3.00 2.44 -0.07; Si -3.60 3.93 -0.41; H -2.51 4.85 -0.82; H -4.24 4.45 0.83; H -4.62 3.87 -1.49"}], "lowest_complexes_found": [{"what": "an intermediate that of the reacting bonds has only the old Al–O and the new H–O", "enthalpy_over_the_free_reactants_at_298_K_kJ_mol": {"ωB97M-V": 71.8, "PW6B95-D3(BJ)": 70.8, "PBE0-D3(BJ)": 69.9, "r²SCAN-D4": 78.9, "range": "9.0 kJ/mol, 12% of their mean size", "signs": "agree"}, "entropy_at_298_K_J_mol_K": -215.2, "parting": ["Al–O 1.91 Å, order 0.58", "H–Si 2.22 Å, order 0.27"], "forming": ["Al–Si 3.13 Å, order 0.03", "H–O 1.02 Å, order 0.76"], "other_bonds_between_the_two": ["Al–O 1.85 Å, order 0.65"], "charge_on_the_first_reactants_atoms_e": 0.18}]}], "rates": {"°C": [100, 200, 300, 400], "log10_rate_constant_cm3_per_molecule_and_s": {"ωB97M-V": [-32.7, -29.1, -26.8, -25.2], "PW6B95-D3(BJ)": [-32.1, -28.8, -26.6, -25.0], "PBE0-D3(BJ)": [-31.4, -28.2, -26.1, -24.6], "r²SCAN-D4": [-33.1, -29.6, -27.3, -25.6], "range": [1.7, 1.4, 1.2, 1.0]}, "ωB97M-V_log10_chance_per_collision": [-23.1, -19.6, -17.4, -15.8], "ωB97M-V_limited_at_300_°C_by": "a saddle", "ωB97M-V_tunnelling_factor_at_the_highest_saddle": [1.0, 1.0, 1.0, 1.0]}, "doubts": ["Some of these results are doubtful; see the notes after them."], "notes_on_the_results": {"doubts": ["In the product the new group has bent back and binds the metal again (Al–H 2.11 Å, order 0.16), which lowers its enthalpy and entropy. A surface may not allow that, unless it's by a neighbouring group of the site itself.", "The highest saddle is also held by another of the model's groups (Al–O 1.95 Å, order 0.47). Unless that is a neighbouring group of the site itself, a surface may not offer it, so the saddle may lie too low."]}, "run_times": ["search over shapes, conformers and spins, with the learned potential OrbMol-v2, 3 runs (12 to 20 atoms): 19 to 73 s each on 4 vCPUs (AMD EPYC).", "ωB97X-D3(BJ) relaxations and vibrations, and single points in four functionals, in PySCF, 2 runs (17 to 20 atoms): 726 to 1,118 s each on 8 vCPUs (AMD EPYC).", "search over shapes, conformers and spins, with the learned potential OrbMol-v2 (25 atoms): 67 s on 16 vCPUs (Intel Xeon).", "ωB97X-D3(BJ) relaxations and vibrations, and single points in four functionals, in PySCF (25 atoms): 1,886 s on 16 vCPUs (AMD EPYC).", "ωB97X-D3(BJ) relaxations and vibrations, and single points in four functionals, in PySCF (12 atoms): 201 s on 4 vCPUs (AMD EPYC).", "search for a reaction's path, with the learned potential OrbMol-v2, 2 runs (37 atoms): 2,212 to 2,334 s each on 16 vCPUs (AMD EPYC).", "ωB97X-D3(BJ) saddle search and vibrations, and single points in four functionals, in PySCF, 2 runs (37 atoms): 5,036 to 7,517 s each on 32 vCPUs (AMD EPYC).", "ωB97X-D3(BJ) relaxation of a complex, in PySCF (37 atoms): 1,206 s on 32 vCPUs (AMD EPYC).", "ωB97X-D3(BJ) relaxation of a complex, its vibrations, and single points in four functionals, in PySCF (37 atoms): 5,107 s on 32 vCPUs (AMD EPYC)."]}